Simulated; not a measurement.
{"series": "Wet etching by F⁻, with 1 further water molecule: Si(OH)₃ bound to SiH₃ through a bridge", "what_changes": "the bridge", "about": "These values are gathered from the members' own records, and the series may have further members that aren't given here. A pair of members is compared in the methods that have both. The methods disagree on it if two put it in opposite orders, each by more than any stated margin, and it's otherwise too close to tell if one is within that margin. Signs are counted likewise. A percentage is null where the mean size is within the margin. Agreement between methods doesn't show that they're right.", "quantities": [{"quantity": "the free-energy barrier at 25 °C, in kJ/mol, as the largest rise from the separate reactants, their complex or an intermediate", "methods_and_checks": ["Each cluster is a free molecule, whose name gives the bond that breaks after a dash, or as atoms 1 and 2 of its SMILES, and one step's rate isn't a film's etch rate. The functionals' values are def2-TZVPD single points by PySCF 2.15.1, in SMD water unless another continuum is named, on B3LYP-D4's structures, which a learned potential proposed, and with B3LYP-D4's vibrations. Any CCSD(T) is Psi4 1.11's DLPNO, with MP2's correction to the basis limit and ωB97M-V's solvation. The separate reactants are the cluster alone, and the etchant with its waters, each at 1 mol/L but for water, which is pure. Every method's barrier is along the path whose top is the lowest found by ωB97M-V, though it may start from a minimum beside that path, and every method's highest free energy is on that same path, which needn't be the lowest by the other methods. These calculations missed their check against measurements. ωB97M-V's barriers are 13 kJ/mol (17%) off on average for molecules in water, and order 49 of 53 clearly different pairs rightly, but its differences are about as far off as the measured ones are large. Against films' etch rates it's 27 kJ/mol (30%) off for Si, Ge and their compounds, and 44 (54%) too low for metals' oxides. It orders only 24 of 35 clear pairs of films rightly, and wrongly makes nitride faster than silica in dilute HF, and Ge slower than Si in H₂O₂.", "The continuum alone hydrates a small ion too weakly, so with few waters the separate reactants lie too high, by tens of kJ/mol where there are none, and the levels above them are too low. The barrier can still be much higher, with so little water to carry a proton or hydrate the group that leaves."], "members": [{"member": "Si(OH)₃–OSiH₃", "note": "Associative.", "ωB97M-V": 39.7, "PBE0-D3(BJ)": 43.4, "r²SCAN-D4": 37.0, "LC-ωPBE-D3(BJ)": 45.8, "CCSD(T)": 39.7, "ωB97M-V in C-PCM": 38.4}, {"member": "Si(OH)₃–NHSiH₃", "note": "Associative.", "ωB97M-V": 47.7, "PBE0-D3(BJ)": 52.1, "r²SCAN-D4": 46.4, "LC-ωPBE-D3(BJ)": 50.0, "CCSD(T)": 49.4, "ωB97M-V in C-PCM": 58.2}, {"member": "Si(OH)₃–CH₂SiH₃", "note": "Associative. Its record lists a doubt.", "ωB97M-V": 103.5, "PBE0-D3(BJ)": 107.7, "r²SCAN-D4": 103.1, "LC-ωPBE-D3(BJ)": 118.9, "CCSD(T)": 99.3, "ωB97M-V in C-PCM": 104.2}], "agreement": {"margin": 4.0, "all methods": {"on_each_member's_sign": {"agree": 3, "disagree": 0}, "on_each_pair's_order": {"agree": 3, "disagree": 0}}, "PBE0-D3(BJ) against ωB97M-V": {"on_each_member's_sign": {"agree": 3, "disagree": 0}, "on_each_pair's_order": {"agree": 3, "disagree": 0}, "mean_difference": 4.1, "mean_absolute_difference_as_percent_of_the_mean_size": 6.4, "mean_absolute_difference_in_changes_between_members_as_percent_of_their_mean_size": 1.1}, "r²SCAN-D4 against ωB97M-V": {"on_each_member's_sign": {"agree": 3, "disagree": 0}, "on_each_pair's_order": {"agree": 3, "disagree": 0}, "mean_difference": -1.47, "mean_absolute_difference_as_percent_of_the_mean_size": 2.3, "mean_absolute_difference_in_changes_between_members_as_percent_of_their_mean_size": 3.6}, "LC-ωPBE-D3(BJ) against ωB97M-V": {"on_each_member's_sign": {"agree": 3, "disagree": 0}, "on_each_pair's_order": {"agree": 3, "disagree": 0}, "mean_difference": 7.93, "mean_absolute_difference_as_percent_of_the_mean_size": 12.5, "mean_absolute_difference_in_changes_between_members_as_percent_of_their_mean_size": 20.5}, "CCSD(T) against ωB97M-V": {"on_each_member's_sign": {"agree": 3, "disagree": 0}, "on_each_pair's_order": {"agree": 3, "disagree": 0}, "mean_difference": -0.833, "mean_absolute_difference_as_percent_of_the_mean_size": 3.1, "mean_absolute_difference_in_changes_between_members_as_percent_of_their_mean_size": 9.2}, "ωB97M-V in C-PCM against ωB97M-V": {"on_each_member's_sign": {"agree": 3, "disagree": 0}, "on_each_pair's_order": {"agree": 3, "disagree": 0}, "mean_difference": 3.3, "mean_absolute_difference_as_percent_of_the_mean_size": 6.5, "mean_absolute_difference_in_changes_between_members_as_percent_of_their_mean_size": 18.5}}}, {"quantity": "the path's highest free energy above the separate reactants at 25 °C, in kJ/mol", "methods_and_checks": ["Each cluster is a free molecule, whose name gives the bond that breaks after a dash, or as atoms 1 and 2 of its SMILES, and one step's rate isn't a film's etch rate. The functionals' values are def2-TZVPD single points by PySCF 2.15.1, in SMD water unless another continuum is named, on B3LYP-D4's structures, which a learned potential proposed, and with B3LYP-D4's vibrations. Any CCSD(T) is Psi4 1.11's DLPNO, with MP2's correction to the basis limit and ωB97M-V's solvation. The separate reactants are the cluster alone, and the etchant with its waters, each at 1 mol/L but for water, which is pure. Every method's barrier is along the path whose top is the lowest found by ωB97M-V, though it may start from a minimum beside that path, and every method's highest free energy is on that same path, which needn't be the lowest by the other methods. These calculations missed their check against measurements. ωB97M-V's barriers are 13 kJ/mol (17%) off on average for molecules in water, and order 49 of 53 clearly different pairs rightly, but its differences are about as far off as the measured ones are large. Against films' etch rates it's 27 kJ/mol (30%) off for Si, Ge and their compounds, and 44 (54%) too low for metals' oxides. It orders only 24 of 35 clear pairs of films rightly, and wrongly makes nitride faster than silica in dilute HF, and Ge slower than Si in H₂O₂.", "The continuum alone hydrates a small ion too weakly, so with few waters the separate reactants lie too high, by tens of kJ/mol where there are none, and the levels above them are too low. The barrier can still be much higher, with so little water to carry a proton or hydrate the group that leaves."], "members": [{"member": "Si(OH)₃–OSiH₃", "ωB97M-V": 20.8, "PBE0-D3(BJ)": 21.8, "r²SCAN-D4": 10.5, "LC-ωPBE-D3(BJ)": 32.3, "CCSD(T)": 18.8, "ωB97M-V in C-PCM": 17.9}, {"member": "Si(OH)₃–NHSiH₃", "ωB97M-V": 33.9, "PBE0-D3(BJ)": 34.4, "r²SCAN-D4": 23.5, "LC-ωPBE-D3(BJ)": 40.1, "CCSD(T)": 33.7, "ωB97M-V in C-PCM": 41.2}, {"member": "Si(OH)₃–CH₂SiH₃", "ωB97M-V": 92.2, "PBE0-D3(BJ)": 92.5, "r²SCAN-D4": 82.6, "LC-ωPBE-D3(BJ)": 111.3, "CCSD(T)": 88.0, "ωB97M-V in C-PCM": 89.4}], "agreement": {"margin": 4.0, "all methods": {"on_each_member's_sign": {"agree": 3, "disagree": 0}, "on_each_pair's_order": {"agree": 3, "disagree": 0}}, "PBE0-D3(BJ) against ωB97M-V": {"on_each_member's_sign": {"agree": 3, "disagree": 0}, "on_each_pair's_order": {"agree": 3, "disagree": 0}, "mean_difference": 0.6, "mean_absolute_difference_as_percent_of_the_mean_size": 1.2, "mean_absolute_difference_in_changes_between_members_as_percent_of_their_mean_size": 1.0}, "r²SCAN-D4 against ωB97M-V": {"on_each_member's_sign": {"agree": 3, "disagree": 0}, "on_each_pair's_order": {"agree": 3, "disagree": 0}, "mean_difference": -10.1, "mean_absolute_difference_as_percent_of_the_mean_size": 20.6, "mean_absolute_difference_in_changes_between_members_as_percent_of_their_mean_size": 1.1}, "LC-ωPBE-D3(BJ) against ωB97M-V": {"on_each_member's_sign": {"agree": 3, "disagree": 0}, "on_each_pair's_order": {"agree": 3, "disagree": 0}, "mean_difference": 12.3, "mean_absolute_difference_as_percent_of_the_mean_size": 25.1, "mean_absolute_difference_in_changes_between_members_as_percent_of_their_mean_size": 18.1}, "CCSD(T) against ωB97M-V": {"on_each_member's_sign": {"agree": 3, "disagree": 0}, "on_each_pair's_order": {"agree": 3, "disagree": 0}, "mean_difference": -2.13, "mean_absolute_difference_as_percent_of_the_mean_size": 4.4, "mean_absolute_difference_in_changes_between_members_as_percent_of_their_mean_size": 5.6}, "ωB97M-V in C-PCM against ωB97M-V": {"on_each_member's_sign": {"agree": 3, "disagree": 0}, "on_each_pair's_order": {"agree": 3, "disagree": 0}, "mean_difference": 0.533, "mean_absolute_difference_as_percent_of_the_mean_size": 8.8, "mean_absolute_difference_in_changes_between_members_as_percent_of_their_mean_size": 14.3}}}]}